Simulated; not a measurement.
{"material": "P6₃/mmc C(0001) on P2₁2₁2₁ BaGeO₃(001)", "family": "metals on semiconductors and insulators", "design": {"substrate": "BaGeO3", "film": "C P6_3/mmc", "fit": 1}, "method": "One abrupt interface between two stoichiometric slabs in vacuum, at 0 K, with the film strained to the substrate. Indices are on the axes of each space group's standard setting. Each crystal was relaxed beforehand in r²SCAN+rVV10 in VASP. The learned potential PET-MAD ranked its faces and endings, and with D3 chose the arrangement, and but for magnetic metals and some other magnets set the film's thinning and inner displacements and each slab's far face, which DFT holds as they are. r²SCAN+rVV10 in our DFT code (PAW, 480 eV, dipole correction) relaxed up to 6 Å on each side of the interface, and the same atoms of each slab alone, for up to three pairs of endings. The values are those of the pair with the highest work of separation less the cost of its two cuts, which is the potential's less what the bare slabs gain in DFT. Band edges are those of the unstrained bulk crystals in HSE06, plus any spin–orbit shift from r²SCAN in VASP, lined up by the atoms' potentials in each slab's middle, and followed to the interface along any field there.", "check_against_measurements": {"summary": "The barriers were compared with published measurements on 249 pairs, whatever face was measured and with a pair's two barriers related by its measured gap, and were 0.45 eV off for electrons and 0.53 for holes (root mean square), with the largest misses on wide gaps. Their differences between two substrates under one metal beat predicting none, though for electrons only narrowly without the gaps of over 5 eV, but those between two metals on one substrate didn't: they were 0.44 eV off against 0.38, though 70% of those measured at 0.2 eV or more had the right sign. The works were compared with those of 62 pairs, mostly from liquid drops on ceramics or glass and then raised by 28% (the median by which the solid metals' calculated surface energies exceed their liquids' measured surface tensions), and were 0.76 J/m² too high on average, most of all on nitrides, SiC and diamond, and their differences were worse than predicting none (1.04 against 0.54 J/m²). The dipole is unchecked. Where two metals' barriers were calculated to differ by 0.65 eV or more, the measured difference was typically a third of that, so a ranking of metals is the calculation's, and may not hold in real contacts. The 25 electron barriers that were calculated at 0.6 eV or less, with 1.5 eV or more for holes, were 0.5 eV too low on average. About a fifth of the library was added after this comparison: most of its magnets, ordered alloys and semimetals, every crystal of over 24 atoms, and those with Pr, Nd or a noble gas. Eleven electron barriers with those metals, seven of them Cr's, were then 0.77 eV off, or 0.43 without Cr on BN, which was 2.2 eV too low. Three more were stopped unfinished.", "properties": {"electron barrier": {"bar": "missed, with an error in a change of substrate of 0.63 eV, against a bar of 0.40 and 1.31 for predicting no change", "least_change_taken_as_resolved": "0.65 eV"}, "hole barrier": {"bar": "missed, with an error in a change of substrate of 0.80 eV, against a bar of 0.40 and 1.71 for predicting no change", "least_change_taken_as_resolved": "0.8 eV"}}, "failed": {"a barrier's change between two metals on one substrate": "an error of 0.44 eV, against a bar of 0.40 and 0.38 for predicting no change", "work of separation": "an error in a change of 1.04 J/m², against a bar of 0.45 and 0.54 for predicting no change"}}, "known_limit": "Against measurements of liquid metals on crystals with a gap, this method's works of separation did worse than predicting no change. They are those of ideal, clean faces, and can be many times the measured ones, above all on diamond, SiC and nitrides.", "warnings": ["Nothing tests how far the two crystals would react in time, or whether this interface could be grown. Other faces, endings or oxygen contents can give very different values."], "caution": "Some of these results are doubtful; see the notes after them.", "substrate": {"formula": "BaGeO3", "space_group": "P2_12_12_1", "lattice_lengths_A": [4.594, 5.7, 12.793], "face": "(001)", "cells_in_the_ending": 1, "outer_planes_before_relaxing": "O, Ba at 0.5 Å, GeO at 1.2 Å, O at 1.6 Å", "on_the_relaxed_bare_face": "each element's outermost atom lies at a depth of 0.0 Å for O, 0.4 Å for Ba and 1.1 Å for Ge", "hse06_gap_eV": 5.51, "r2scan_rvv10_gap_without_spin_orbit_coupling_eV": 4.32, "spin_orbit_coupling_included": true, "bare_ionisation_energy_eV": 6.62, "bare_electron_affinity_eV": 1.11}, "film": {"formula": "C", "space_group": "P6_3/mmc", "lattice_lengths_A": [2.456, 2.456, 6.64], "face": "(0001)", "cells_in_the_ending": 1, "outer_planes_before_relaxing": "C₂, C₂ at 3.3 Å", "note": "The lattice lengths are the unstrained crystal's, and the bare levels the strained film's.", "bare_work_function_eV": 4.3}, "fit": "15 cells of C(0001) on 3 of BaGeO₃(001), with [1-210] along [110], in 78.6 Å² and 210 atoms; the film is strained by +1.1% and −0.8% in the plane and +0.3% along its normal", "values": {"electron_barrier_eV": 3.34, "hole_barrier_eV": 2.16, "work_of_separation_J_per_m2": 0.34, "shortest_distance_across_A": 2.99, "interface_dipole_eV": -0.16}, "standard_errors": {"electron_barrier_eV": 0.14, "hole_barrier_eV": 0.14, "interface_dipole_eV": 0.14}, "definitions": {"electron_barrier_eV": "The substrate's conduction edge less the Fermi level.", "hole_barrier_eV": "The Fermi level less the substrate's valence edge.", "work_of_separation_J_per_m2": "The energy to part the interface into two relaxed slabs, with the film still strained.", "shortest_distance_across_A": "The shortest distance between an atom of the substrate and one of the film.", "interface_dipole_eV": "How far joining raises the film's levels against the substrate's, from where a common vacuum level puts them.", "standard_errors": "Rough allowances for tied endings, a field in a slab, charge in r²SCAN's bands or a semimetal's gap on the k-mesh. They aren't statistical, and leave out the method's own error."}, "search": ["the learned potential PET-MAD, with D3's dispersion, relaxed 32 placings, and has a work of separation of 0.25 J/m² for this one", "BaGeO₃ ends, before relaxing and in one cell of its face, in O, Ba at 0.5 Å, GeO at 1.2 Å, O at 1.6 Å", "C ends, before relaxing and in one cell of its face, in C₂, C₂ at 3.3 Å"], "other_endings": [], "bonding": "shortest distance across 2.99 Å (C–O, the film's atom first); contacts within 1.17 times their covalent radii and 0.7 Å of both atoms' shortest: none", "structure": {"cell_A": [[4.594, 5.7, 0.0], [-9.187, 5.7, 0.0], [0.0, 0.0, 44.8]], "symbols": "O Ba O Ge O O Ge O Ba O O Ba O Ge O O Ge O Ba O O Ba O Ge O O Ge O Ba O O Ba O Ge O O Ge O Ba O O Ba O Ge O O Ge O Ba O O Ba O Ge O O Ge O Ba O O Ba O Ge O O Ge O Ba O O Ba O Ge O O Ge O Ba O O Ba O Ge O O Ge O Ba O C C C C C C C C C C C C C C C C C C C C C C C C C C C C C C C C C C C C C C C C C C C C C C C C C C C C C C C C C C C C C C C C C C C C C C C C C C C C C C C C C C C C C C C C C C C C C C C C C C C C C C C C C C C C C C C C C C C C C C C C", "substrate_atoms": 90, "positions_from_the_learned_potential_A": [[-8.11, 5.24, 7.16], [-1.29, 6.71, 7.56], [-3.52, 8.0, 8.09], [-3.81, 9.69, 8.27], [-5.61, 4.01, 8.61], [-3.31, 10.13, 9.97], [-6.13, 4.56, 10.24], [-1.24, 6.27, 10.32], [-3.6, 7.5, 11.04], [-1.19, 9.2, 11.54], [-3.42, 6.34, 13.42], [-5.63, 4.67, 13.89], [-3.4, 9.15, 14.55], [-3.11, 7.45, 14.7], [-1.32, 7.35, 15.02], [-3.62, 6.9, 16.34], [-0.81, 6.8, 16.66], [-5.69, 5.1, 16.81], [-3.34, 9.58, 17.46], [-1.13, 7.91, 17.94], [-8.08, 5.05, 19.81], [-1.3, 6.74, 20.31], [-3.54, 7.97, 21.01], [-3.83, 9.68, 21.11], [-5.61, 4.1, 21.39], [-3.31, 10.22, 22.74], [-6.11, 4.55, 23.08], [-1.22, 6.24, 23.24], [-3.58, 7.51, 23.78], [-1.22, 9.02, 24.21], [1.08, 5.24, 7.16], [-5.88, 6.71, 7.56], [1.07, 2.3, 8.09], [0.78, 3.98, 8.27], [-5.61, 9.71, 8.61], [1.28, 4.43, 9.97], [3.06, 4.56, 10.24], [-5.83, 6.27, 10.32], [1.0, 1.8, 11.04], [-5.78, 9.2, 11.54], [-8.02, 6.34, 13.42], [3.55, 4.67, 13.89], [1.2, 3.45, 14.55], [-7.7, 7.45, 14.7], [-5.92, 7.35, 15.02], [-8.21, 6.9, 16.34], [-5.4, 6.8, 16.66], [3.49, 5.1, 16.81], [1.26, 3.88, 17.46], [-5.72, 7.91, 17.94], [1.1, 5.05, 19.8], [-5.89, 6.74, 20.31], [1.06, 2.28, 21.01], [0.76, 3.98, 21.1], [-5.61, 9.81, 21.37], [1.29, 4.52, 22.73], [3.08, 4.55, 23.07], [-5.81, 6.24, 23.24], [1.02, 1.81, 23.77], [-5.81, 9.0, 24.19], [-3.52, 5.24, 7.16], [-1.29, 1.01, 7.56], [-3.52, 2.3, 8.09], [-3.81, 3.98, 8.27], [-1.01, 4.01, 8.61], [-3.31, 4.43, 9.97], [-1.53, 4.56, 10.24], [3.35, 6.27, 10.32], [1.0, 7.5, 11.04], [-1.19, 3.5, 11.54], [1.17, 6.34, 13.42], [-1.04, 4.67, 13.89], [-3.4, 3.45, 14.55], [1.49, 7.45, 14.7], [-1.32, 1.65, 15.02], [0.98, 6.9, 16.34], [-0.81, 1.1, 16.66], [-1.1, 5.1, 16.81], [-3.34, 3.88, 17.46], [-1.13, 2.21, 17.94], [-3.49, 5.05, 19.81], [-1.3, 1.05, 20.31], [-3.53, 2.27, 21.02], [-3.83, 3.97, 21.11], [-1.02, 4.1, 21.38], [-3.31, 4.52, 22.74], [-1.51, 4.55, 23.07], [3.37, 6.24, 23.25], [1.01, 7.51, 23.79], [-1.21, 3.31, 24.2], [-3.36, 9.78, 37.64], [-6.63, 4.58, 37.64], [-3.38, 9.79, 34.14], [-7.77, 5.49, 34.14], [-3.43, 9.78, 30.66], [-6.69, 4.59, 30.67], [-3.46, 9.81, 27.24], [-7.84, 5.51, 27.23], [-5.5, 3.7, 37.64], [-4.18, 4.2, 37.64], [-5.52, 3.71, 34.14], [-5.32, 5.11, 34.14], [-5.57, 3.7, 30.67], [-4.24, 4.2, 30.65], [-5.59, 3.74, 27.24], [-5.39, 5.13, 27.23], [2.46, 6.74, 37.64], [-0.81, 1.54, 37.64], [2.44, 6.75, 34.14], [-1.95, 2.45, 34.14], [2.39, 6.74, 30.65], [-0.87, 1.54, 30.66], [2.37, 6.78, 27.24], [-2.02, 2.47, 27.25], [0.32, 0.66, 37.64], [-7.54, 6.86, 37.64], [0.3, 0.67, 34.14], [0.5, 2.07, 34.14], [0.26, 0.66, 30.65], [-7.6, 6.87, 30.66], [0.22, 0.69, 27.24], [0.43, 2.09, 27.25], [-6.42, 5.98, 37.64], [-5.09, 6.48, 37.64], [-6.44, 5.99, 34.14], [-6.24, 7.39, 34.14], [-6.49, 5.98, 30.66], [-5.16, 6.49, 30.66], [-6.51, 6.02, 27.23], [-6.31, 7.41, 27.23], [-3.97, 5.6, 37.64], [-2.64, 6.1, 37.64], [-3.99, 5.61, 34.14], [-3.79, 7.01, 34.14], [-4.04, 5.6, 30.66], [-2.71, 6.1, 30.66], [-4.07, 5.63, 27.23], [-3.86, 7.03, 27.24], [-3.05, 3.32, 37.64], [-1.73, 3.82, 37.64], [-3.07, 3.33, 34.14], [-2.87, 4.73, 34.14], [-3.11, 3.32, 30.65], [-1.78, 3.83, 30.66], [-3.15, 3.36, 27.24], [-2.94, 4.75, 27.23], [-0.6, 2.94, 37.64], [0.72, 3.44, 37.64], [-0.62, 2.95, 34.14], [-0.42, 4.35, 34.14], [-0.66, 2.94, 30.66], [0.66, 3.45, 30.66], [-0.7, 2.98, 27.25], [-0.49, 4.38, 27.23], [1.85, 2.56, 37.64], [-6.01, 8.76, 37.64], [1.83, 2.57, 34.14], [2.03, 3.97, 34.14], [1.78, 2.56, 30.66], [-6.08, 8.76, 30.66], [1.75, 2.6, 27.24], [1.95, 4.0, 27.23], [-4.89, 7.88, 37.64], [-3.56, 8.38, 37.64], [-4.91, 7.89, 34.14], [-4.71, 9.29, 34.14], [-4.96, 7.88, 30.66], [-3.63, 8.39, 30.65], [-4.99, 7.92, 27.24], [-4.78, 9.31, 27.24], [-2.44, 7.5, 37.64], [-1.11, 8.0, 37.64], [-2.46, 7.51, 34.14], [-2.26, 8.91, 34.14], [-2.51, 7.5, 30.66], [-1.18, 8.0, 30.66], [-2.53, 7.54, 27.24], [-2.33, 8.94, 27.24], [-1.52, 5.22, 37.64], [-0.19, 5.72, 37.64], [-1.54, 5.23, 34.14], [-1.34, 6.63, 34.14], [-1.58, 5.22, 30.66], [-0.25, 5.73, 30.65], [-1.62, 5.26, 27.23], [-1.41, 6.65, 27.23], [0.93, 4.84, 37.64], [2.26, 5.34, 37.64], [0.91, 4.85, 34.14], [1.11, 6.25, 34.14], [0.87, 4.84, 30.66], [2.2, 5.34, 30.66], [0.83, 4.88, 27.24], [1.04, 6.27, 27.25], [3.38, 4.46, 37.64], [-4.48, 10.66, 37.64], [3.36, 4.47, 34.14], [3.56, 5.87, 34.14], [3.32, 4.46, 30.66], [-4.54, 10.67, 30.66], [3.28, 4.5, 27.23], [3.49, 5.89, 27.24], [0.01, 7.12, 37.64], [1.34, 7.62, 37.64], [-0.01, 7.13, 34.14], [-4.4, 2.83, 34.14], [-0.05, 7.12, 30.66], [1.28, 7.63, 30.66], [-0.08, 7.16, 27.24], [-4.47, 2.85, 27.24]], "relaxed_positions_A": [[-8.11, 5.24, 7.16], [-1.29, 6.71, 7.56], [-3.52, 8.0, 8.09], [-3.81, 9.69, 8.27], [-5.61, 4.01, 8.61], [-3.31, 10.13, 9.97], [-6.13, 4.56, 10.24], [-1.24, 6.27, 10.32], [-3.6, 7.5, 11.04], [-1.19, 9.2, 11.54], [-3.42, 6.34, 13.42], [-5.63, 4.67, 13.89], [-3.4, 9.15, 14.55], [-3.11, 7.45, 14.7], [-1.32, 7.35, 15.02], [-3.62, 6.9, 16.34], [-0.81, 6.8, 16.66], [-5.69, 5.1, 16.81], [-3.34, 9.58, 17.46], [-1.13, 7.91, 17.94], [-8.08, 5.05, 19.82], [-1.29, 6.75, 20.32], [-3.53, 7.97, 21.05], [-3.83, 9.68, 21.13], [-5.6, 4.11, 21.41], [-3.3, 10.23, 22.76], [-6.1, 4.57, 23.1], [-1.22, 6.27, 23.28], [-3.57, 7.53, 23.82], [-1.21, 9.05, 24.24], [1.08, 5.24, 7.16], [-5.88, 6.71, 7.56], [1.07, 2.3, 8.09], [0.78, 3.98, 8.27], [-5.61, 9.71, 8.61], [1.28, 4.43, 9.97], [3.06, 4.56, 10.24], [-5.83, 6.27, 10.32], [1.0, 1.8, 11.04], [-5.78, 9.2, 11.54], [-8.02, 6.34, 13.42], [3.55, 4.67, 13.89], [1.2, 3.45, 14.55], [-7.7, 7.45, 14.7], [-5.92, 7.35, 15.02], [-8.21, 6.9, 16.34], [-5.4, 6.8, 16.66], [3.49, 5.1, 16.81], [1.26, 3.88, 17.46], [-5.72, 7.91, 17.94], [1.11, 5.05, 19.83], [-5.89, 6.74, 20.32], [1.06, 2.27, 21.05], [0.77, 3.98, 21.13], [-5.6, 9.82, 21.41], [1.29, 4.53, 22.76], [3.08, 4.58, 23.1], [-5.81, 6.27, 23.28], [1.03, 1.82, 23.82], [-5.8, 9.04, 24.24], [-3.52, 5.24, 7.16], [-1.29, 1.01, 7.56], [-3.52, 2.3, 8.09], [-3.81, 3.98, 8.27], [-1.01, 4.01, 8.61], [-3.31, 4.43, 9.97], [-1.53, 4.56, 10.24], [3.35, 6.27, 10.32], [1.0, 7.5, 11.04], [-1.19, 3.5, 11.54], [1.17, 6.34, 13.42], [-1.04, 4.67, 13.89], [-3.4, 3.45, 14.55], [1.49, 7.45, 14.7], [-1.32, 1.65, 15.02], [0.98, 6.9, 16.34], [-0.81, 1.1, 16.66], [-1.1, 5.1, 16.81], [-3.34, 3.88, 17.46], [-1.13, 2.21, 17.94], [-3.48, 5.05, 19.83], [-1.3, 1.05, 20.32], [-3.53, 2.27, 21.05], [-3.82, 3.98, 21.13], [-1.01, 4.11, 21.41], [-3.3, 4.53, 22.76], [-1.5, 4.58, 23.1], [3.37, 6.27, 23.28], [1.02, 7.53, 23.83], [-1.2, 3.35, 24.24], [-3.43, 9.8, 37.43], [-6.7, 4.6, 37.43], [-3.45, 9.82, 33.93], [-7.84, 5.51, 33.93], [-3.43, 9.77, 30.57], [-6.7, 4.58, 30.57], [-3.46, 9.81, 27.19], [-7.85, 5.51, 27.18], [-5.58, 3.72, 37.43], [-4.25, 4.22, 37.43], [-5.6, 3.74, 33.93], [-5.39, 5.13, 33.93], [-5.57, 3.69, 30.58], [-4.24, 4.19, 30.58], [-5.6, 3.73, 27.2], [-5.41, 5.13, 27.19], [2.38, 6.76, 37.43], [-0.88, 1.56, 37.43], [2.37, 6.78, 33.93], [-2.02, 2.47, 33.93], [2.39, 6.73, 30.57], [-0.88, 1.53, 30.57], [2.36, 6.77, 27.19], [-2.03, 2.47, 27.19], [0.24, 0.68, 37.43], [-7.62, 6.88, 37.43], [0.22, 0.7, 33.93], [0.43, 2.09, 33.93], [0.24, 0.65, 30.57], [-7.61, 6.86, 30.57], [0.21, 0.69, 27.18], [0.41, 2.09, 27.19], [-6.5, 6.0, 37.43], [-5.17, 6.5, 37.43], [-6.51, 6.02, 33.93], [-6.31, 7.41, 33.93], [-6.49, 5.97, 30.57], [-5.16, 6.48, 30.57], [-6.53, 6.01, 27.18], [-6.32, 7.41, 27.19], [-4.05, 5.62, 37.43], [-2.72, 6.12, 37.43], [-4.06, 5.64, 33.93], [-3.86, 7.03, 33.93], [-4.04, 5.59, 30.57], [-2.71, 6.09, 30.57], [-4.08, 5.63, 27.18], [-3.88, 7.03, 27.19], [-3.13, 3.34, 37.43], [-1.8, 3.84, 37.43], [-3.15, 3.36, 33.93], [-2.94, 4.75, 33.93], [-3.12, 3.31, 30.58], [-1.79, 3.81, 30.57], [-3.16, 3.35, 27.19], [-2.95, 4.75, 27.18], [-0.68, 2.96, 37.43], [0.65, 3.46, 37.43], [-0.7, 2.98, 33.93], [-0.49, 4.37, 33.93], [-0.67, 2.93, 30.57], [0.65, 3.44, 30.57], [-0.71, 2.97, 27.2], [-0.51, 4.37, 27.2], [1.77, 2.58, 37.43], [-6.09, 8.78, 37.43], [1.75, 2.6, 33.93], [1.96, 3.99, 33.93], [1.78, 2.56, 30.57], [-6.08, 8.76, 30.57], [1.74, 2.59, 27.19], [1.95, 3.99, 27.19], [-4.97, 7.9, 37.43], [-3.64, 8.4, 37.43], [-4.98, 7.92, 33.93], [-4.78, 9.31, 33.93], [-4.96, 7.88, 30.58], [-3.63, 8.38, 30.58], [-5.0, 7.92, 27.19], [-4.79, 9.31, 27.2], [-2.52, 7.52, 37.43], [-1.19, 8.02, 37.43], [-2.53, 7.54, 33.93], [-2.33, 8.93, 33.93], [-2.51, 7.49, 30.57], [-1.19, 8.0, 30.57], [-2.55, 7.53, 27.19], [-2.34, 8.93, 27.2], [-1.6, 5.24, 37.43], [-0.27, 5.74, 37.43], [-1.61, 5.26, 33.93], [-1.41, 6.65, 33.93], [-1.59, 5.21, 30.58], [-0.27, 5.72, 30.57], [-1.62, 5.25, 27.19], [-1.42, 6.65, 27.19], [0.85, 4.86, 37.43], [2.18, 5.36, 37.43], [0.84, 4.88, 33.93], [1.04, 6.27, 33.93], [0.85, 4.83, 30.57], [2.18, 5.33, 30.58], [0.82, 4.87, 27.19], [1.03, 6.27, 27.18], [3.3, 4.48, 37.43], [-4.56, 10.68, 37.43], [3.29, 4.5, 33.93], [3.49, 5.89, 33.93], [3.3, 4.45, 30.57], [-4.55, 10.65, 30.57], [3.27, 4.49, 27.19], [3.48, 5.89, 27.19], [-0.07, 7.14, 37.43], [1.26, 7.64, 37.43], [-0.08, 7.16, 33.93], [-4.47, 2.85, 33.93], [-0.07, 7.11, 30.57], [1.26, 7.61, 30.57], [-0.09, 7.15, 27.19], [-4.49, 2.85, 27.2]], "largest_force_eV_per_A": 0.164}, "notes_on_the_results": {"warnings": ["C has few states at its Fermi level, which its faces, strain or doping can therefore move, and it's calculated without spin–orbit coupling. On this k-mesh its slab shows a gap of 0.28 eV, within which that level is unsure, and the standard errors allow half of it."]}, "run_times": ["structure search with the learned potential PET-MAD and D3 (210 atoms): 830 s on 16 vCPUs (AMD EPYC).", "r²SCAN+rVV10 potentials and edges of a bulk crystal in our DFT code (20 atoms): 19 s on 16 vCPUs (AMD EPYC).", "HSE06 band edges of a bulk crystal in our DFT code (20 atoms): 12 s on 60 vCPUs (AMD EPYC).", "r²SCAN+rVV10 relaxation of a slab in our DFT code, 3 runs (90 to 210 atoms): 93 to 811 s each on 16 vCPUs (Intel Xeon).", "r²SCAN+rVV10 single point of a slab in our DFT code (210 atoms): 481 s on 60 vCPUs (Intel Xeon).", "r²SCAN+rVV10 single point of a slab in our DFT code, 2 runs (90 to 120 atoms): 414 to 455 s each on 16 vCPUs (Intel Xeon)."]}